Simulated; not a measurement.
{"series": "Wet etching by HF₂⁻, with no further water molecules: Si(GeH₃)–GeH₃, with H or OH on the centre", "what_changes": "the number of OH groups on the centre", "about": "These values are gathered from the members' own records, and the series may have further members that aren't given here. A pair of members is compared in the methods that have both. The methods disagree on it if two put it in opposite orders, each by more than any stated margin, and it's otherwise too close to tell if one is within that margin. Signs are counted likewise. A percentage is null where the mean size is within the margin. Agreement between methods doesn't show that they're right.", "quantities": [{"quantity": "the free-energy barrier at 25 °C, in kJ/mol, as the largest rise from the separate reactants, their complex or an intermediate", "methods_and_checks": ["Each cluster is a free molecule, whose name gives the bond that breaks after a dash, or as atoms 1 and 2 of its SMILES, and one step's rate isn't a film's etch rate. The functionals' values are def2-TZVPD single points by PySCF 2.15.1, in SMD water unless another continuum is named, on B3LYP-D4's structures, which a learned potential proposed, and with B3LYP-D4's vibrations. Any CCSD(T) is Psi4 1.11's DLPNO, with MP2's correction to the basis limit and ωB97M-V's solvation. The separate reactants are the cluster alone, and the etchant with its waters, each at 1 mol/L but for water, which is pure. Every method's barrier is along the path whose top is the lowest found by ωB97M-V, though it may start from a minimum beside that path, and every method's highest free energy is on that same path, which needn't be the lowest by the other methods. These calculations missed their check against measurements. ωB97M-V's barriers are 13 kJ/mol (17%) off on average for molecules in water, and order 49 of 53 clearly different pairs rightly, but its differences are about as far off as the measured ones are large. Against films' etch rates it's 27 kJ/mol (30%) off for Si, Ge and their compounds, and 44 (54%) too low for metals' oxides. It orders only 24 of 35 clear pairs of films rightly, and wrongly makes nitride faster than silica in dilute HF, and Ge slower than Si in H₂O₂.", "The continuum alone hydrates a small ion too weakly, so with few waters the separate reactants lie too high, by tens of kJ/mol where there are none, and the levels above them are too low. The barrier can still be much higher, with so little water to carry a proton or hydrate the group that leaves."], "members": [{"member": "SiH₂(GeH₃)–GeH₃", "note": "Associative.", "ωB97M-V": 62.2, "PBE0-D3(BJ)": 71.3, "r²SCAN-D4": 65.0, "LC-ωPBE-D3(BJ)": 86.7, "CCSD(T)": 62.7, "ωB97M-V in C-PCM": 60.5}, {"member": "Si(GeH₃)(OH)₂–GeH₃", "note": "Associative.", "ωB97M-V": 35.3, "PBE0-D3(BJ)": 45.1, "r²SCAN-D4": 43.1, "LC-ωPBE-D3(BJ)": 43.6, "CCSD(T)": 39.6, "ωB97M-V in C-PCM": 36.8}], "agreement": {"margin": 4.0, "all methods": {"on_each_member's_sign": {"agree": 2, "disagree": 0}, "on_each_pair's_order": {"agree": 1, "disagree": 0}}, "PBE0-D3(BJ) against ωB97M-V": {"on_each_member's_sign": {"agree": 2, "disagree": 0}, "on_each_pair's_order": {"agree": 1, "disagree": 0}, "mean_difference": 9.45, "mean_absolute_difference_as_percent_of_the_mean_size": 19.4, "mean_absolute_difference_in_changes_between_members_as_percent_of_their_mean_size": 2.6}, "r²SCAN-D4 against ωB97M-V": {"on_each_member's_sign": {"agree": 2, "disagree": 0}, "on_each_pair's_order": {"agree": 1, "disagree": 0}, "mean_difference": 5.3, "mean_absolute_difference_as_percent_of_the_mean_size": 10.9, "mean_absolute_difference_in_changes_between_members_as_percent_of_their_mean_size": 18.6}, "LC-ωPBE-D3(BJ) against ωB97M-V": {"on_each_member's_sign": {"agree": 2, "disagree": 0}, "on_each_pair's_order": {"agree": 1, "disagree": 0}, "mean_difference": 16.4, "mean_absolute_difference_as_percent_of_the_mean_size": 33.6, "mean_absolute_difference_in_changes_between_members_as_percent_of_their_mean_size": 60.2}, "CCSD(T) against ωB97M-V": {"on_each_member's_sign": {"agree": 2, "disagree": 0}, "on_each_pair's_order": {"agree": 1, "disagree": 0}, "mean_difference": 2.4, "mean_absolute_difference_as_percent_of_the_mean_size": 4.9, "mean_absolute_difference_in_changes_between_members_as_percent_of_their_mean_size": 14.1}, "ωB97M-V in C-PCM against ωB97M-V": {"on_each_member's_sign": {"agree": 2, "disagree": 0}, "on_each_pair's_order": {"agree": 1, "disagree": 0}, "mean_difference": -0.1, "mean_absolute_difference_as_percent_of_the_mean_size": 3.3, "mean_absolute_difference_in_changes_between_members_as_percent_of_their_mean_size": 11.9}}}, {"quantity": "the path's highest free energy above the separate reactants at 25 °C, in kJ/mol", "methods_and_checks": ["Each cluster is a free molecule, whose name gives the bond that breaks after a dash, or as atoms 1 and 2 of its SMILES, and one step's rate isn't a film's etch rate. The functionals' values are def2-TZVPD single points by PySCF 2.15.1, in SMD water unless another continuum is named, on B3LYP-D4's structures, which a learned potential proposed, and with B3LYP-D4's vibrations. Any CCSD(T) is Psi4 1.11's DLPNO, with MP2's correction to the basis limit and ωB97M-V's solvation. The separate reactants are the cluster alone, and the etchant with its waters, each at 1 mol/L but for water, which is pure. Every method's barrier is along the path whose top is the lowest found by ωB97M-V, though it may start from a minimum beside that path, and every method's highest free energy is on that same path, which needn't be the lowest by the other methods. These calculations missed their check against measurements. ωB97M-V's barriers are 13 kJ/mol (17%) off on average for molecules in water, and order 49 of 53 clearly different pairs rightly, but its differences are about as far off as the measured ones are large. Against films' etch rates it's 27 kJ/mol (30%) off for Si, Ge and their compounds, and 44 (54%) too low for metals' oxides. It orders only 24 of 35 clear pairs of films rightly, and wrongly makes nitride faster than silica in dilute HF, and Ge slower than Si in H₂O₂.", "The continuum alone hydrates a small ion too weakly, so with few waters the separate reactants lie too high, by tens of kJ/mol where there are none, and the levels above them are too low. The barrier can still be much higher, with so little water to carry a proton or hydrate the group that leaves."], "members": [{"member": "SiH₂(GeH₃)–GeH₃", "ωB97M-V": 62.2, "PBE0-D3(BJ)": 71.3, "r²SCAN-D4": 65.0, "LC-ωPBE-D3(BJ)": 86.7, "CCSD(T)": 62.7, "ωB97M-V in C-PCM": 60.5}, {"member": "Si(GeH₃)(OH)₂–GeH₃", "ωB97M-V": 32.0, "PBE0-D3(BJ)": 41.2, "r²SCAN-D4": 31.7, "LC-ωPBE-D3(BJ)": 43.6, "CCSD(T)": 36.2, "ωB97M-V in C-PCM": 32.4}], "agreement": {"margin": 4.0, "all methods": {"on_each_member's_sign": {"agree": 2, "disagree": 0}, "on_each_pair's_order": {"agree": 1, "disagree": 0}}, "PBE0-D3(BJ) against ωB97M-V": {"on_each_member's_sign": {"agree": 2, "disagree": 0}, "on_each_pair's_order": {"agree": 1, "disagree": 0}, "mean_difference": 9.15, "mean_absolute_difference_as_percent_of_the_mean_size": 19.4, "mean_absolute_difference_in_changes_between_members_as_percent_of_their_mean_size": 0.3}, "r²SCAN-D4 against ωB97M-V": {"on_each_member's_sign": {"agree": 2, "disagree": 0}, "on_each_pair's_order": {"agree": 1, "disagree": 0}, "mean_difference": 1.25, "mean_absolute_difference_as_percent_of_the_mean_size": 3.3, "mean_absolute_difference_in_changes_between_members_as_percent_of_their_mean_size": 10.3}, "LC-ωPBE-D3(BJ) against ωB97M-V": {"on_each_member's_sign": {"agree": 2, "disagree": 0}, "on_each_pair's_order": {"agree": 1, "disagree": 0}, "mean_difference": 18.1, "mean_absolute_difference_as_percent_of_the_mean_size": 38.3, "mean_absolute_difference_in_changes_between_members_as_percent_of_their_mean_size": 42.7}, "CCSD(T) against ωB97M-V": {"on_each_member's_sign": {"agree": 2, "disagree": 0}, "on_each_pair's_order": {"agree": 1, "disagree": 0}, "mean_difference": 2.35, "mean_absolute_difference_as_percent_of_the_mean_size": 5.0, "mean_absolute_difference_in_changes_between_members_as_percent_of_their_mean_size": 12.3}, "ωB97M-V in C-PCM against ωB97M-V": {"on_each_member's_sign": {"agree": 2, "disagree": 0}, "on_each_pair's_order": {"agree": 1, "disagree": 0}, "mean_difference": -0.65, "mean_absolute_difference_as_percent_of_the_mean_size": 2.2, "mean_absolute_difference_in_changes_between_members_as_percent_of_their_mean_size": 7.0}}}]}